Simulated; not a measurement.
{"reaction": "MoCp2 + CH3OH → MoH(CH3O)Cp2", "what": "Oxidative addition in the gas: the metal inserts into the O–H bond of CH3OH.", "abbreviations": {"Cp": "cyclopentadienyl, C5H5"}, "about": "One reaction of two uncharged molecules in the gas. The first is a precursor for atomic layer or chemical vapour deposition, a fragment of one or the product of its earlier exchanges, and the other a co-reactant, etchant, by-product or radical that it may meet. Such reactions run where doses overlap, and are only analogues of those on a surface. The reaction was listed by rule, so the same pair may react faster in another way, and its molecules may never have been made. Each is taken as a monomer, though some, such as BH3 and many of Al's, dimerise. Formulas show which atoms are joined, and no multiple bonds.", "method": {"program": "PySCF 2.15.1, in Gaussian basis sets with density fitting. Elements beyond Kr have scalar-relativistic core potentials, and lighter ones no relativity.", "search": "The learned potential OrbMol-v2 searched each molecule's shapes, conformers and spins. It sought the path from random guesses with the bonds half made, and by drawing the free molecules together, and followed each saddle down on both sides. Isomers of one complex are taken to interconvert freely.", "structures": "The lowest few forms of each molecule and the lowest path's saddles were relaxed in ωB97X-D3(BJ), in def2-TZVP with def2-SVP on C and H. So were that path's intermediates, and the reactants' complex and the deepest one where the potential binds them by over 34 kJ/mol, in one whole spin. That functional also gave the harmonic vibrations (by finite differences), the dipoles, the Mayer bond orders and the Hirshfeld charges, whose free atoms are spherical, spin-restricted Hartree–Fock ones.", "energies": "Single points on those structures in def2-TZVPD, with no counterpoise correction. ωB97M-V is the main method, and each molecule has the spin that is lowest in it. Open shells are unrestricted, and so is a singlet saddle, pair's complex or molecule with a partly filled d shell, where ωB97X-D3(BJ) finds that lower. Those states were tested for stability only in that functional, from which the others start. The d⁰ molecules of Cr, Ru and Os were tested too, unless a doubt says otherwise, but are taken as open shells only where all four functionals prefer that by 8 kJ/mol or more, since exact exchange favours it. Other singlet molecules are restricted and untested. r²SCAN has no exact exchange, and usually puts barriers too low. Spin–orbit coupling is left out, but for the levels of free O, OH and halogen atoms, which are from separate first-order PBE0 runs in our DFT code.", "thermal_terms": "Ideal gases at 1 bar, of rigid rotors with unscaled harmonic vibrations, each in one conformer. The entropy of modes under about 100 cm⁻¹ is damped by Grimme's formula. All the methods share these terms.", "rates": "Transition-state theory from the free reactants over each saddle, with Eckart's tunnelling. That is in series with their meeting, as hard spheres 5 Å across, and with the products' parting, by detailed balance with such a meeting (or for a single product, with its falling apart at kT/h). They're forward rates, in the limit of high pressure, with any complex in a steady state. An error of 10 kJ/mol changes one eightfold at 300 °C. The shared entropies' error can be tenfold too, and isn't in the spread."}, "known_errors": ["Against measurements on small molecules, ωB97M-V missed three of our five marks. Its reaction enthalpies are off by 7 kJ/mol on average (8%) in 27 cases with no transition metal, which passed, and by 20 (24%) in 14 with one, which missed. Its 16 rates of abstraction are off threefold on average, which passed. Its 12 other rates are off twentyfold, and their changes between like cases by 106%, which missed. The worst are its only two of transition metals: Ti(NMe2)4 with NH3 is ten million times too slow, for no known reason, and Fe(CO)4 with H2, which changes spin, 20,000 times too fast. Its 20 activation energies are off by 7 kJ/mol (42%), which missed. In that order CCSD(T), which lacks that Ti case, is off by 6%, 16%, elevenfold, eightfold and 21%. Four more cases have no calculated rate. Nearly all the rates are of silanes and germanes, and none is of Mo, W, Ru, Rh or Ir, nor of an exchange between centres, a silylation, an addition to an oxo or a transfer of O.", "In 47 random cases with a rate, most of them small, a separate search from other random starts gave one over ten times higher in 1 (2%), by 300,000 times, and over ten times lower in 2.", "DFT refines only the potential's lowest saddle for a stage, unless that fails. "], "molecules": {"MoCp2": {"spin": "triplet", "other_spins_over_it_kJ_mol": {"singlet, as one determinant that mixes spins (⟨S²⟩ is 0.99 in ωB97M-V), so the pure spin's gap can be twice this": {"ωB97M-V": 22.6, "PW6B95-D3(BJ)": 20.4, "PBE0-D3(BJ)": 22.7, "r²SCAN-D4": 25.3}}, "charges_e": ["Mo +0.36"], "dipole_D": 0.05, "symmetry_number": 10}, "CH3OH": {"spin": "singlet", "reacting_bonds": ["O–H 0.96 Å, order 0.98"], "charges_e": ["O -0.26"], "dipole_D": 1.78, "symmetry_number": 1}, "MoH(CH3O)Cp2": {"spin": "singlet", "reacting_bonds": ["Mo–O 2.03 Å, order 0.76", "Mo–H 1.66 Å, order 0.84"], "charges_e": ["Mo +0.49"], "dipole_D": 2.55, "symmetry_number": 1}}, "the_parted_bond_in_the_product": "O–H 2.46 Å, order 0.00", "reaction_enthalpy_at_298_K_kJ_mol": {"ωB97M-V": -76.9, "PW6B95-D3(BJ)": -88.8, "PBE0-D3(BJ)": -80.7, "r²SCAN-D4": -108.3, "range": "31.4 kJ/mol, 35% of their mean size", "signs": "agree"}, "of_which_zero_point_kJ_mol": 6.6, "reaction_entropy_at_298_K_J_mol_K": -191.7, "ωB97M-V_reaction_free_energy_at_1_bar_kJ_mol": {"100 °C": -5.6, "200 °C": 13.0, "300 °C": 31.4, "400 °C": 49.6}, "paths": [{"whole_spin": "singlet", "tries": 208, "path": "The lowest found. A lower one may exist.", "stages": [{"saddle_between": "the reactants' complex and the product, by descents on the potential, whose saddle is like this one", "imaginary_mode_cm-1": "1335i", "enthalpy_over_the_free_reactants_at_298_K_kJ_mol": {"ωB97M-V": 55.0, "PW6B95-D3(BJ)": 39.5, "PBE0-D3(BJ)": 46.7, "r²SCAN-D4": 24.5, "range": "30.5 kJ/mol, 74% of their mean size", "signs": "agree"}, "of_which_zero_point_kJ_mol": 0.5, "entropy_at_298_K_J_mol_K": -185.5, "parting": ["O–H 1.32 Å, order 0.36"], "forming": ["Mo–O 2.21 Å, order 0.34", "Mo–H 1.75 Å, order 0.50"], "charge_on_the_first_reactants_atoms_e": 0.17, "structure_Å": "Mo 0.00 0.00 0.00; C -0.46 1.55 -1.52; H -1.23 1.44 -2.29; C -0.62 2.19 -0.26; H -1.53 2.65 0.12; C 0.67 2.19 0.38; H 0.87 2.57 1.38; C 1.63 1.58 -0.46; H 2.69 1.48 -0.26; C 0.93 1.18 -1.64; H 1.38 0.72 -2.52; C -0.90 -1.56 -1.33; H -1.55 -1.33 -2.16; C -1.31 -1.88 0.00; H -2.34 -1.92 0.37; C -0.13 -2.19 0.75; H -0.12 -2.37 1.82; C 1.01 -2.07 -0.07; H 2.04 -2.29 0.21; C 0.53 -1.68 -1.37; H 1.15 -1.55 -2.25; C -0.59 1.19 3.00; H 0.43 1.56 3.25; H -1.15 2.04 2.56; H -1.09 0.90 3.94; O -0.53 0.08 2.15; H -1.33 0.24 1.11"}]}, {"whole_spin": "triplet", "tries": 160, "path": "The lowest found. A lower one may exist.", "stages": [{"imaginary_mode_cm-1": "888i", "enthalpy_over_the_free_reactants_at_298_K_kJ_mol": {"ωB97M-V": 140.4, "PW6B95-D3(BJ)": 123.2, "PBE0-D3(BJ)": 126.3, "r²SCAN-D4": 95.5, "range": "44.9 kJ/mol, 37% of their mean size", "signs": "agree"}, "of_which_zero_point_kJ_mol": -5.8, "entropy_at_298_K_J_mol_K": -156.2, "parting": ["O–H 1.64 Å, order 0.17"], "forming": ["Mo–O 2.60 Å, order 0.36", "Mo–H 1.69 Å, order 0.69"], "charge_on_the_first_reactants_atoms_e": 0.37, "spin_on_them": 1.65, "structure_Å": "Mo 0.00 0.00 0.00; C 0.60 1.48 -1.62; H 0.59 1.20 -2.68; C -0.47 2.09 -0.91; H -1.45 2.34 -1.31; C -0.04 2.31 0.43; H -0.63 2.76 1.22; C 1.30 1.84 0.55; H 1.90 1.85 1.46; C 1.70 1.32 -0.72; H 2.68 0.90 -0.96; C -1.50 -1.67 -0.62; H -2.50 -1.43 -0.99; C -1.14 -1.91 0.73; H -1.81 -1.89 1.59; C 0.25 -2.16 0.79; H 0.82 -2.33 1.70; C 0.77 -2.07 -0.53; H 1.81 -2.22 -0.83; C -0.32 -1.76 -1.41; H -0.26 -1.64 -2.49; C -0.20 1.10 3.41; H 0.57 1.90 3.25; H -1.19 1.59 3.30; H -0.12 0.81 4.47; O -0.03 -0.01 2.60; H -1.01 0.31 1.32"}]}], "rates": {"whole_spin": "singlet", "°C": [100, 200, 300, 400], "log10_rate_constant_cm3_per_molecule_and_s": {"ωB97M-V": [-23.1, -21.5, -20.3, -19.4], "PW6B95-D3(BJ)": [-21.0, -19.8, -18.9, -18.2], "PBE0-D3(BJ)": [-22.0, -20.6, -19.6, -18.8], "r²SCAN-D4": [-18.9, -18.1, -17.6, -17.1], "range": [4.2, 3.4, 2.7, 2.3]}, "ωB97M-V_log10_chance_per_collision": [-13.8, -12.2, -11.0, -10.2], "ωB97M-V_limited_at_300_°C_by": "a saddle", "ωB97M-V_tunnelling_factor_at_the_highest_saddle": [3.8, 2.2, 1.7, 1.4]}, "doubts": ["A single product has to lose its energy in collisions, so at a reactor's low pressure the rate can be far lower, or the product may fall apart in another way.", "Some of these results are doubtful; see the notes after them."], "notes_on_the_results": {"doubts": ["The rate is the singlet path's, which the reactants in their lowest spins can reach only by a change of spin. That crossing wasn't calculated, and can make it far slower.", "The triplet path, which the reactants enter with no crossing, gives a log10 rate constant of -26.8 at 300 °C in ωB97M-V, which is what would remain if they never crossed on the way in."]}, "run_times": ["search over shapes, conformers and spins, with the learned potential OrbMol-v2, 2 runs (6 to 21 atoms): 12 to 271 s each on 4 vCPUs (AMD EPYC).", "ωB97X-D3(BJ) relaxations and vibrations, and single points in four functionals, in PySCF (21 atoms): 5,452 s on 8 vCPUs (AMD EPYC).", "ωB97X-D3(BJ) relaxations and vibrations, and single points in four functionals, in PySCF (6 atoms): 31 s on 4 vCPUs (AMD EPYC).", "search over shapes, conformers and spins, with the learned potential OrbMol-v2 (27 atoms): 215 s on 16 vCPUs (AMD EPYC).", "ωB97X-D3(BJ) relaxations and vibrations, and single points in four functionals, in PySCF (27 atoms): 4,176 s on 16 vCPUs (Intel Xeon).", "search for a reaction's path, with the learned potential OrbMol-v2, 4 runs (27 atoms): 1,148 to 1,849 s each on 16 vCPUs (AMD EPYC).", "ωB97X-D3(BJ) saddle search and vibrations, and single points in four functionals, in PySCF, 2 runs (27 atoms): 2,310 to 5,127 s each on 16 vCPUs (AMD EPYC, Intel Xeon)."]}